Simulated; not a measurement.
{"material": "Fm-3m NbN(100) on P4₁2₁2 TeO₂(101)", "family": "metals on semiconductors and insulators", "design": {"substrate": "TeO2", "film": "NbN", "fit": 1}, "method": "One abrupt interface between two stoichiometric slabs in vacuum, at 0 K, with the film strained to the substrate. Indices are on the axes of each space group's standard setting. Each crystal was relaxed beforehand in r²SCAN+rVV10 in VASP. The learned potential PET-MAD ranked its faces and endings, and with D3 chose the arrangement, and but for magnetic metals and some other magnets set the film's thinning and inner displacements and each slab's far face, which DFT holds as they are. r²SCAN+rVV10 in our DFT code (PAW, 480 eV, dipole correction) relaxed up to 6 Å on each side of the interface, and the same atoms of each slab alone, for up to three pairs of endings. The values are those of the pair with the highest work of separation less the cost of its two cuts, which is the potential's less what the bare slabs gain in DFT. Band edges are those of the unstrained bulk crystals in HSE06, plus any spin–orbit shift from r²SCAN in VASP, lined up by the atoms' potentials in each slab's middle, and followed to the interface along any field there.", "check_against_measurements": {"summary": "The barriers were compared with published measurements on 249 pairs, whatever face was measured and with a pair's two barriers related by its measured gap, and were 0.45 eV off for electrons and 0.53 for holes (root mean square), with the largest misses on wide gaps. Their differences between two substrates under one metal beat predicting none, though for electrons only narrowly without the gaps of over 5 eV, but those between two metals on one substrate didn't: they were 0.44 eV off against 0.38, though 70% of those measured at 0.2 eV or more had the right sign. The works were compared with those of 62 pairs, mostly from liquid drops on ceramics or glass and then raised by 28% (the median by which the solid metals' calculated surface energies exceed their liquids' measured surface tensions), and were 0.76 J/m² too high on average, most of all on nitrides, SiC and diamond, and their differences were worse than predicting none (1.04 against 0.54 J/m²). The dipole is unchecked. Where two metals' barriers were calculated to differ by 0.65 eV or more, the measured difference was typically a third of that, so a ranking of metals is the calculation's, and may not hold in real contacts. The 25 electron barriers that were calculated at 0.6 eV or less, with 1.5 eV or more for holes, were 0.5 eV too low on average. About a fifth of the library was added after this comparison: most of its magnets, ordered alloys and semimetals, every crystal of over 24 atoms, and those with Pr, Nd or a noble gas. Eleven electron barriers with those metals, seven of them Cr's, were then 0.77 eV off, or 0.43 without Cr on BN, which was 2.2 eV too low. Three more were stopped unfinished.", "properties": {"electron barrier": {"bar": "missed, with an error in a change of substrate of 0.63 eV, against a bar of 0.40 and 1.31 for predicting no change", "least_change_taken_as_resolved": "0.65 eV"}, "hole barrier": {"bar": "missed, with an error in a change of substrate of 0.80 eV, against a bar of 0.40 and 1.71 for predicting no change", "least_change_taken_as_resolved": "0.8 eV"}}, "failed": {"a barrier's change between two metals on one substrate": "an error of 0.44 eV, against a bar of 0.40 and 0.38 for predicting no change", "work of separation": "an error in a change of 1.04 J/m², against a bar of 0.45 and 0.54 for predicting no change"}}, "known_limit": "Against measurements of liquid metals on crystals with a gap, this method's works of separation did worse than predicting no change. They are those of ideal, clean faces, and can be many times the measured ones, above all on diamond, SiC and nitrides.", "warnings": ["Nothing tests how far the two crystals would react in time, or whether this interface could be grown. Other faces, endings or oxygen contents can give very different values."], "caution": "Some of these results are doubtful; see the notes after them.", "substrate": {"formula": "TeO2", "space_group": "P4_12_12", "lattice_lengths_A": [4.776, 4.776, 7.6], "face": "(101)", "cells_in_the_ending": 1, "outer_planes_before_relaxing": "TeO₂, TeO at 0.9 Å, O at 1.2 Å, TeO at 1.7 Å", "on_the_relaxed_bare_face": "each element's outermost atom lies at a depth of 0.0 Å for O and 0.1 Å for Te", "hse06_gap_eV": 4.13, "r2scan_rvv10_gap_without_spin_orbit_coupling_eV": 3.46, "spin_orbit_coupling_included": true, "bare_ionisation_energy_eV": 7.07, "bare_electron_affinity_eV": 2.94}, "film": {"formula": "NbN", "space_group": "Fm-3m", "lattice_lengths_A": [4.404, 4.404, 4.404], "face": "(100)", "cells_in_the_ending": 1, "outer_planes_before_relaxing": "NbN, NbN at 2.2 Å", "on_the_relaxed_bare_face": "each element's outermost atom lies at a depth of 0.0 Å for N and 0.4 Å for Nb", "note": "The lattice lengths are the unstrained crystal's, and the bare levels the strained film's.", "bare_work_function_eV": 3.29}, "fit": "9 cells of NbN(100) on 2 of TeO₂(101), with [01-1] along [10-1], in 85.7 Å² and 228 atoms; the film is strained by +2.2% and −3.9% in the plane and +0.6% along its normal", "values": {"electron_barrier_eV": 1.2, "hole_barrier_eV": 2.92, "work_of_separation_J_per_m2": 1.47, "shortest_distance_across_A": 1.78, "interface_dipole_eV": -0.85}, "standard_errors": {}, "definitions": {"electron_barrier_eV": "The substrate's conduction edge less the Fermi level.", "hole_barrier_eV": "The Fermi level less the substrate's valence edge.", "work_of_separation_J_per_m2": "The energy to part the interface into two relaxed slabs, with the film still strained.", "shortest_distance_across_A": "The shortest distance between an atom of the substrate and one of the film.", "interface_dipole_eV": "How far joining raises the film's levels against the substrate's, from where a common vacuum level puts them."}, "search": ["the learned potential PET-MAD, with D3's dispersion, relaxed 32 placings, and has a work of separation of 1.34 J/m² for this one", "TeO₂ ends, before relaxing and in one cell of its face, in TeO₂, TeO at 0.9 Å, O at 1.2 Å, TeO at 1.7 Å", "NbN ends, before relaxing and in one cell of its face, in NbN, NbN at 2.2 Å"], "other_endings": [], "bonding": "shortest distance across 1.78 Å (Nb–O, the film's atom first); contacts within 1.17 times their covalent radii and 0.7 Å of both atoms' shortest: Nb–O 5.8 per nm² at 1.78–2.14 Å, Nb–Te 3.5 per nm² at 2.77–3.16 Å", "structure": {"cell_A": [[0.0, 8.976, 0.0], [-9.552, 0.0, 0.0], [0.0, 0.0, 46.08]], "symbols": "Te O O O Te O O Te O O O Te Te O O O Te O O Te O O O Te Te O O O Te O O Te O O O Te Te O O O Te O O Te O O O Te Te O O O Te O O Te O O O Te Te O O O Te O O Te O O O Te Te O O O Te O O Te O O O Te Te O O O Te O O Te O O O Te Te O O O Te O O Te O O O Te Te O O O Te O O Te O O O Te Nb N Nb N Nb N Nb N Nb N Nb N Nb N Nb N Nb N Nb N Nb N Nb N Nb N Nb N Nb N Nb N Nb N Nb N Nb N Nb N Nb N Nb N Nb N Nb N Nb N Nb N Nb N Nb N Nb N Nb N Nb N Nb N Nb N Nb N Nb N Nb N Nb N Nb N Nb N Nb N Nb N Nb N Nb N Nb N Nb N Nb N Nb N Nb N Nb N Nb N Nb N Nb N Nb N Nb N", "substrate_atoms": 120, "positions_from_the_learned_potential_A": [[-0.04, 7.47, 6.73], [-4.05, 5.41, 6.87], [-0.91, 0.23, 6.63], [-0.75, 2.97, 7.13], [-2.1, 1.7, 7.46], [-1.4, 6.71, 7.81], [-3.74, 8.15, 8.22], [-4.61, 4.39, 8.35], [-3.21, 3.12, 8.61], [-3.16, 5.57, 9.5], [-1.66, 1.05, 9.2], [-2.5, 7.32, 9.49], [-0.09, 1.4, 10.64], [-4.12, 7.74, 10.8], [-0.65, 3.18, 10.85], [-1.15, 5.8, 11.36], [-2.28, 4.29, 11.66], [-1.23, 0.51, 11.86], [-3.62, 1.86, 12.28], [-4.67, 7.05, 12.49], [-3.54, 5.57, 12.77], [-3.04, 8.14, 13.3], [-1.73, 3.69, 13.36], [-2.5, 0.96, 13.5], [-0.11, 3.95, 14.69], [-4.12, 1.22, 14.83], [-0.66, 5.74, 14.89], [-1.16, 8.32, 15.42], [-2.28, 6.83, 15.7], [-1.23, 3.05, 15.91], [-3.62, 4.4, 16.33], [-4.67, 0.62, 16.53], [-3.54, 8.11, 16.82], [-3.04, 1.71, 17.34], [-1.73, 6.23, 17.41], [-2.5, 3.5, 17.54], [-0.11, 6.49, 18.74], [-4.12, 3.76, 18.87], [-0.66, 8.29, 18.94], [-1.16, 1.88, 19.46], [-2.28, 0.4, 19.75], [-1.23, 5.59, 19.95], [-3.62, 6.94, 20.37], [-4.66, 3.17, 20.58], [-3.56, 1.68, 20.9], [-3.0, 4.3, 21.41], [-1.67, 8.65, 21.39], [-2.39, 6.11, 21.58], [-0.03, 0.43, 22.69], [-3.34, 6.35, 23.5], [-1.28, 1.93, 22.44], [-0.83, 4.4, 23.47], [-2.21, 3.13, 23.67], [-1.07, 8.66, 24.22], [-3.68, 0.84, 24.44], [-4.56, 5.76, 24.85], [-3.16, 4.64, 25.97], [-2.8, 7.55, 26.23], [-1.44, 2.28, 25.16], [-2.26, 0.44, 25.61], [-4.82, 7.47, 6.73], [-8.83, 5.41, 6.87], [-5.68, 0.23, 6.63], [-5.52, 2.97, 7.13], [-6.88, 1.7, 7.46], [-6.18, 6.71, 7.81], [-8.52, 8.15, 8.22], [-9.38, 4.39, 8.35], [-7.99, 3.12, 8.61], [-7.93, 5.57, 9.5], [-6.44, 1.05, 9.2], [-7.28, 7.32, 9.49], [-4.87, 1.4, 10.64], [-8.89, 7.74, 10.8], [-5.42, 3.18, 10.85], [-5.92, 5.8, 11.36], [-7.05, 4.29, 11.66], [-6.01, 0.51, 11.86], [-8.4, 1.86, 12.28], [-9.44, 7.05, 12.49], [-8.32, 5.57, 12.77], [-7.82, 8.14, 13.3], [-6.51, 3.69, 13.36], [-7.27, 0.96, 13.5], [-4.88, 3.95, 14.69], [-8.9, 1.22, 14.83], [-5.43, 5.74, 14.89], [-5.93, 8.32, 15.42], [-7.05, 6.83, 15.7], [-6.01, 3.05, 15.91], [-8.4, 4.4, 16.33], [-9.44, 0.62, 16.53], [-8.32, 8.11, 16.82], [-7.82, 1.71, 17.34], [-6.51, 6.23, 17.41], [-7.27, 3.5, 17.54], [-4.88, 6.49, 18.74], [-8.9, 3.76, 18.87], [-5.43, 8.29, 18.94], [-5.93, 1.88, 19.46], [-7.05, 0.4, 19.75], [-6.01, 5.59, 19.95], [-8.4, 6.94, 20.37], [-9.51, 3.2, 20.56], [-8.45, 1.64, 20.91], [-7.82, 4.26, 21.43], [-6.52, 8.7, 21.45], [-7.23, 6.04, 21.57], [-4.91, 0.01, 22.85], [-8.41, 6.25, 23.67], [-5.7, 1.83, 22.95], [-5.15, 4.33, 23.77], [-6.93, 2.91, 24.03], [-5.84, 7.91, 24.0], [-8.51, 1.68, 23.68], [-0.29, 5.96, 24.83], [-9.18, 4.63, 26.14], [-9.11, 7.33, 26.3], [-6.2, 4.51, 26.23], [-7.18, 0.98, 26.02], [-7.69, 8.94, 39.18], [-9.28, 7.44, 39.45], [-9.29, 7.44, 37.25], [-7.7, 8.94, 37.05], [-7.7, 8.94, 34.88], [-9.29, 7.44, 34.88], [-9.27, 7.63, 32.65], [-7.49, 0.01, 32.76], [-7.8, 8.96, 30.61], [-9.25, 7.36, 30.43], [-9.18, 7.51, 28.1], [-7.6, 8.91, 28.46], [-7.69, 2.95, 39.18], [-9.28, 1.46, 39.45], [-9.29, 1.46, 37.25], [-7.7, 2.95, 37.05], [-7.7, 2.95, 34.88], [-9.29, 1.46, 34.88], [-9.19, 1.43, 32.66], [-7.49, 2.86, 32.76], [-7.6, 3.14, 30.59], [-9.18, 1.63, 30.47], [-9.17, 1.51, 28.37], [-7.6, 3.05, 28.43], [-7.69, 5.94, 39.18], [-9.28, 4.45, 39.45], [-9.29, 4.45, 37.25], [-7.7, 5.94, 37.05], [-7.7, 5.95, 34.88], [-9.29, 4.45, 34.88], [-9.04, 4.44, 32.66], [-7.7, 6.15, 32.76], [-7.63, 5.89, 30.57], [-9.29, 4.49, 30.4], [-9.25, 4.41, 28.06], [-7.6, 5.99, 28.4], [-4.51, 8.94, 39.18], [-6.1, 7.44, 39.45], [-6.1, 7.44, 37.25], [-4.51, 8.94, 37.05], [-4.51, 8.94, 34.88], [-6.1, 7.44, 34.88], [-5.93, 7.45, 32.74], [-4.26, 8.88, 32.67], [-4.48, 0.01, 30.44], [-6.13, 7.5, 30.55], [-5.91, 7.47, 28.49], [-4.39, 0.01, 28.21], [-4.51, 2.95, 39.18], [-6.1, 1.46, 39.45], [-6.1, 1.46, 37.25], [-4.51, 2.95, 37.05], [-4.51, 2.95, 34.88], [-6.1, 1.46, 34.88], [-5.82, 1.46, 32.71], [-4.5, 3.18, 32.68], [-4.43, 2.9, 30.46], [-6.16, 1.48, 30.55], [-5.93, 1.46, 28.45], [-4.45, 3.0, 28.21], [-4.51, 5.94, 39.18], [-6.1, 4.45, 39.45], [-6.1, 4.45, 37.25], [-4.51, 5.94, 37.05], [-4.51, 5.95, 34.88], [-6.1, 4.45, 34.88], [-6.14, 4.59, 32.67], [-4.4, 5.95, 32.66], [-4.4, 6.08, 30.42], [-5.91, 4.51, 30.46], [-6.09, 4.52, 27.99], [-4.45, 5.95, 28.16], [-1.33, 8.94, 39.18], [-2.92, 7.44, 39.45], [-2.92, 7.44, 37.25], [-1.33, 8.94, 37.05], [-1.33, 8.94, 34.88], [-2.92, 7.44, 34.88], [-2.72, 7.35, 32.65], [-1.4, 0.11, 32.74], [-1.13, 0.02, 30.54], [-2.78, 7.57, 30.45], [-2.88, 7.42, 28.19], [-1.21, 8.94, 28.35], [-1.33, 2.95, 39.18], [-2.92, 1.46, 39.45], [-2.92, 1.46, 37.25], [-1.33, 2.95, 37.05], [-1.33, 2.95, 34.88], [-2.92, 1.46, 34.88], [-2.93, 1.64, 32.74], [-1.18, 3.0, 32.61], [-1.29, 2.99, 30.29], [-2.8, 1.43, 30.52], [-2.81, 1.57, 28.4], [-1.25, 2.99, 28.06], [-1.33, 5.94, 39.18], [-2.92, 4.45, 39.45], [-2.92, 4.45, 37.25], [-1.33, 5.94, 37.05], [-1.33, 5.95, 34.88], [-2.92, 4.45, 34.88], [-2.77, 4.53, 32.69], [-1.04, 5.92, 32.73], [-1.35, 5.94, 30.52], [-2.93, 4.46, 30.38], [-2.92, 4.46, 27.88], [-1.28, 5.94, 28.31]], "relaxed_positions_A": [[-0.04, 7.47, 6.73], [-4.05, 5.41, 6.87], [-0.91, 0.23, 6.63], [-0.75, 2.97, 7.13], [-2.1, 1.7, 7.46], [-1.4, 6.71, 7.81], [-3.74, 8.15, 8.22], [-4.61, 4.39, 8.35], [-3.21, 3.12, 8.61], [-3.16, 5.57, 9.5], [-1.66, 1.05, 9.2], [-2.5, 7.32, 9.49], [-0.09, 1.4, 10.64], [-4.12, 7.74, 10.8], [-0.65, 3.18, 10.85], [-1.15, 5.8, 11.36], [-2.28, 4.29, 11.66], [-1.23, 0.51, 11.86], [-3.62, 1.86, 12.28], [-4.67, 7.05, 12.49], [-3.54, 5.57, 12.77], [-3.04, 8.14, 13.3], [-1.73, 3.69, 13.36], [-2.5, 0.96, 13.5], [-0.11, 3.95, 14.69], [-4.12, 1.22, 14.83], [-0.66, 5.74, 14.89], [-1.16, 8.32, 15.42], [-2.28, 6.83, 15.7], [-1.23, 3.05, 15.91], [-3.62, 4.4, 16.33], [-4.67, 0.62, 16.53], [-3.54, 8.11, 16.82], [-3.04, 1.71, 17.34], [-1.73, 6.23, 17.41], [-2.5, 3.5, 17.54], [-0.11, 6.49, 18.74], [-4.12, 3.76, 18.87], [-0.66, 8.29, 18.94], [-1.16, 1.88, 19.46], [-2.28, 0.4, 19.75], [-1.23, 5.59, 19.95], [-3.62, 6.94, 20.37], [-4.64, 3.18, 20.6], [-3.54, 1.69, 20.87], [-3.01, 4.31, 21.39], [-1.69, 8.67, 21.39], [-2.4, 6.12, 21.58], [0.0, 0.48, 22.77], [-3.42, 6.31, 23.4], [-1.27, 1.91, 22.45], [-0.83, 4.4, 23.49], [-2.19, 3.11, 23.7], [-1.07, 8.7, 24.28], [-3.71, 0.82, 24.36], [-4.46, 5.66, 24.88], [-3.06, 4.65, 25.83], [-2.79, 7.54, 26.11], [-1.44, 2.25, 25.17], [-2.34, 0.4, 25.57], [-4.82, 7.47, 6.73], [-8.83, 5.41, 6.87], [-5.68, 0.23, 6.63], [-5.52, 2.97, 7.13], [-6.88, 1.7, 7.46], [-6.18, 6.71, 7.81], [-8.52, 8.15, 8.22], [-9.38, 4.39, 8.35], [-7.99, 3.12, 8.61], [-7.93, 5.57, 9.5], [-6.44, 1.05, 9.2], [-7.28, 7.32, 9.49], [-4.87, 1.4, 10.64], [-8.89, 7.74, 10.8], [-5.42, 3.18, 10.85], [-5.92, 5.8, 11.36], [-7.05, 4.29, 11.66], [-6.01, 0.51, 11.86], [-8.4, 1.86, 12.28], [-9.44, 7.05, 12.49], [-8.32, 5.57, 12.77], [-7.82, 8.14, 13.3], [-6.51, 3.69, 13.36], [-7.27, 0.96, 13.5], [-4.88, 3.95, 14.69], [-8.9, 1.22, 14.83], [-5.43, 5.74, 14.89], [-5.93, 8.32, 15.42], [-7.05, 6.83, 15.7], [-6.01, 3.05, 15.91], [-8.4, 4.4, 16.33], [-9.44, 0.62, 16.53], [-8.32, 8.11, 16.82], [-7.82, 1.71, 17.34], [-6.51, 6.23, 17.41], [-7.27, 3.5, 17.54], [-4.88, 6.49, 18.74], [-8.9, 3.76, 18.87], [-5.43, 8.29, 18.94], [-5.93, 1.88, 19.46], [-7.05, 0.4, 19.75], [-6.01, 5.59, 19.95], [-8.4, 6.94, 20.37], [-9.5, 3.19, 20.56], [-8.43, 1.64, 20.89], [-7.84, 4.27, 21.4], [-6.53, 8.7, 21.43], [-7.27, 6.03, 21.59], [-4.92, -0.02, 22.79], [-8.45, 6.24, 23.55], [-5.71, 1.82, 22.83], [-5.03, 4.19, 23.8], [-6.8, 2.92, 24.01], [-5.88, 7.91, 23.9], [-8.5, 1.75, 23.66], [-0.25, 5.92, 24.81], [-9.1, 4.63, 26.06], [-8.97, 7.33, 26.19], [-6.16, 4.45, 26.13], [-7.02, 0.99, 25.97], [-7.49, 8.97, 39.1], [-9.08, 7.48, 39.37], [-9.08, 7.48, 37.17], [-7.49, 8.97, 36.97], [-7.49, 8.97, 34.8], [-9.08, 7.48, 34.8], [-9.07, 7.65, 32.54], [-7.36, 0.08, 32.71], [-7.6, 8.88, 30.57], [-9.12, 7.4, 30.3], [-9.07, 7.51, 27.99], [-7.5, 8.9, 28.43], [-7.49, 2.99, 39.1], [-9.08, 1.49, 39.37], [-9.08, 1.49, 37.17], [-7.49, 2.99, 36.97], [-7.49, 2.99, 34.8], [-9.08, 1.49, 34.8], [-9.1, 1.51, 32.65], [-7.34, 2.9, 32.7], [-7.5, 3.13, 30.56], [-8.98, 1.52, 30.44], [-9.08, 1.56, 28.32], [-7.5, 3.06, 28.39], [-7.49, 5.98, 39.1], [-9.08, 4.49, 39.37], [-9.08, 4.48, 37.17], [-7.49, 5.98, 36.97], [-7.49, 5.98, 34.8], [-9.08, 4.49, 34.8], [-9.07, 4.29, 32.61], [-7.71, 5.99, 32.69], [-7.48, 5.94, 30.51], [-9.16, 4.51, 30.32], [-9.16, 4.37, 28.04], [-7.48, 5.98, 28.33], [-4.3, 8.97, 39.1], [-5.89, 7.48, 39.37], [-5.9, 7.48, 37.17], [-4.3, 8.97, 36.97], [-4.3, 8.97, 34.8], [-5.9, 7.48, 34.8], [-5.94, 7.33, 32.64], [-4.28, 8.76, 32.61], [-4.34, 0.08, 30.39], [-5.88, 7.47, 30.43], [-5.79, 7.49, 28.37], [-4.27, 0.04, 28.18], [-4.3, 2.99, 39.1], [-5.89, 1.49, 39.37], [-5.9, 1.49, 37.17], [-4.3, 2.99, 36.97], [-4.3, 2.99, 34.8], [-5.9, 1.49, 34.8], [-5.63, 1.49, 32.65], [-4.3, 3.19, 32.57], [-4.31, 2.94, 30.32], [-6.02, 1.5, 30.53], [-5.82, 1.54, 28.41], [-4.31, 3.01, 28.08], [-4.3, 5.98, 39.1], [-5.89, 4.49, 39.37], [-5.9, 4.48, 37.17], [-4.3, 5.98, 36.97], [-4.3, 5.98, 34.8], [-5.9, 4.49, 34.8], [-5.96, 4.62, 32.61], [-4.29, 5.98, 32.48], [-4.23, 5.98, 30.16], [-5.82, 4.51, 30.36], [-5.99, 4.48, 27.9], [-4.45, 5.99, 27.91], [-1.12, 8.97, 39.1], [-2.71, 7.48, 39.37], [-2.71, 7.48, 37.17], [-1.12, 8.97, 36.97], [-1.12, 8.97, 34.8], [-2.71, 7.48, 34.8], [-2.63, 7.32, 32.59], [-1.25, 0.05, 32.64], [-1.07, 0.02, 30.41], [-2.73, 7.54, 30.4], [-2.8, 7.41, 28.17], [-1.08, 8.92, 28.22], [-1.12, 2.99, 39.1], [-2.71, 1.49, 39.37], [-2.71, 1.49, 37.17], [-1.12, 2.99, 36.97], [-1.12, 2.99, 34.8], [-2.71, 1.49, 34.8], [-2.94, 1.5, 32.68], [-1.25, 2.94, 32.54], [-1.09, 2.93, 30.24], [-2.69, 1.48, 30.49], [-2.64, 1.5, 28.34], [-1.21, 3.03, 28.01], [-1.12, 5.98, 39.1], [-2.71, 4.49, 39.37], [-2.71, 4.48, 37.17], [-1.12, 5.98, 36.97], [-1.12, 5.98, 34.8], [-2.71, 4.49, 34.8], [-2.63, 4.62, 32.63], [-0.88, 5.97, 32.68], [-1.19, 6.01, 30.52], [-2.68, 4.45, 30.33], [-2.9, 4.57, 27.96], [-1.14, 5.98, 28.25]], "largest_force_eV_per_A": 0.126}, "notes_on_the_results": {"warnings": ["The joined cell has rearranged, moving an atom of O in TeO₂ by 2.2 Å, and another search could end elsewhere.", "The crystals have begun to react or mix, and the values include that. These atoms have lost at least half of their shortest bonds to their own crystal, and are bonded to the other: 4 O of TeO₂ (from Te to Nb) and 1 Te of TeO₂ (from O to Nb)."]}, "run_times": ["structure search with the learned potential PET-MAD and D3 (228 atoms): 1,286 s on 16 vCPUs (AMD EPYC).", "r²SCAN+rVV10 potentials and edges of a bulk crystal in our DFT code (12 atoms): 5 s on 16 vCPUs (AMD EPYC).", "HSE06 band edges of a bulk crystal in our DFT code (12 atoms): 10 s on 16 vCPUs (AMD EPYC).", "r²SCAN+rVV10 relaxation of a slab in our DFT code, 5 runs (108 to 228 atoms): 207 to 2,162 s each on 16 vCPUs (AMD EPYC).", "r²SCAN+rVV10 single point of a slab in our DFT code (228 atoms): 282 s on 60 vCPUs (AMD EPYC).", "r²SCAN+rVV10 single point of a slab in our DFT code, 2 runs (108 to 120 atoms): 96 to 113 s each on 16 vCPUs (AMD EPYC)."]}